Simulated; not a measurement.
{"formula": "Ac2(CN2)NCl", "space_group": "Cmmm", "property": "effective masses", "method": {"name": "r²SCAN without spin–orbit coupling or phonons, as the bare bands' conductivity masses, averaged over each edge's carriers at 300 K", "program": "The DFT code and BoltzTraP2 26.3.1", "known_error": "In our tests against HSE06 with spin–orbit coupling, r²SCAN's mean masses were 8% off for the electrons of 12 semiconductors and 13% off for the holes of nine, which were mostly too light."}, "notes": ["A carrier's mass is the harmonic mean over directions.", "The distance to the next band is the least at one k-point, among the states within 0.1 eV of the edge.", "Spin–orbit coupling on its heavy atoms can change the masses markedly.", "Coordinates of k are in the reciprocal axes of the conventional cell.", "The remaining notes are on the crystal's structure and ground state.", "The gap in r²SCAN is typically 20 to 30% too narrow, by our tests."], "values": {"electron_mass_mₑ": 1.0, "electron_masses_by_direction_mₑ": {"along c": 0.71, "along a": 0.76, "along b": 4.8}, "electron_density_of_states_mass_mₑ": 1.2, "effective_density_of_conduction_states_at_300_K_per_cm3": 3.3e+19, "conduction_bottom_at": "zone-boundary point k = (0, 1, 0)", "distance_to_the_next_conduction_band_eV": 0.68, "hole_mass_mₑ": 1.6, "hole_masses_by_direction_mₑ": {"along c": 0.72, "along b": 3.6, "along a": 4.8}, "hole_density_of_states_mass_mₑ": 1.9, "effective_density_of_valence_states_at_300_K_per_cm3": 6.7e+19, "valence_top_at": "zone-boundary point k = (0, 0, 0.5)", "distance_to_the_next_valence_band_eV": 0.45}, "structure": {"cell": {"a": 9.962, "b": 13.746, "c": 4.101}, "sites": [["Ac", "4g", 0.2099, 0, 0], ["Ac", "4j", 0, 0.3592, 0.5], ["C", "4e", 0.25, 0.25, 0], ["N", "4h", 0.3436, 0, 0.5], ["N", "8p", 0.1744, 0.3205, 0], ["Cl", "4j", 0, 0.1219, 0.5]], "relaxed_in": "r²SCAN", "starting_structure": "a guess, made by putting other elements into another crystal's structure, and relaxing or resizing it with learned potentials"}, "ground_state": {"method": "r²SCAN", "program": "dft", "energy_above_hull_meV_per_atom": 0, "magnetic_order": "none"}, "run_times": {"this_property": ["r²SCAN single point with band energies (14 atoms, 40 k-points, bands at 42 k-points): 26 s on 4 vCPUs (AMD EPYC).", "r²SCAN single point with band energies, 4 runs (14 atoms, 40 k-points): from 21 s (bands at 209 k-points) to 32 s (bands at 320 k-points) on 16 vCPUs (AMD EPYC), summing to 1.7 min.", "BoltzTraP2, band interpolation and Boltzmann transport (14 atoms, 2 bands, 449 irreducible k-points): 4 s on 4 vCPUs (AMD EPYC).", "Together these used 29 vCPU-minutes."]}}